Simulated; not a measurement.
{"material": "P6₃/mmc Ti₂AlN(0001) on P6₃/m Si₃N₄(10-10)", "family": "metals on semiconductors and insulators", "design": {"substrate": "Si3N4", "film": "Ti2AlN", "fit": 1}, "method": "One abrupt interface between two stoichiometric slabs in vacuum, at 0 K, with the film strained to the substrate. Indices are on the axes of each space group's standard setting. Each crystal was relaxed beforehand in r²SCAN+rVV10 in VASP. The learned potential PET-MAD ranked its faces and endings, and with D3 chose the arrangement, and but for magnetic metals and some other magnets set the film's thinning and inner displacements and each slab's far face, which DFT holds as they are. r²SCAN+rVV10 in our DFT code (PAW, 480 eV, dipole correction) relaxed up to 6 Å on each side of the interface, and the same atoms of each slab alone, for up to three pairs of endings. The values are those of the pair with the highest work of separation less the cost of its two cuts, which is the potential's less what the bare slabs gain in DFT. Band edges are those of the unstrained bulk crystals in HSE06, plus any spin–orbit shift from r²SCAN in VASP, lined up by the atoms' potentials in each slab's middle, and followed to the interface along any field there.", "check_against_measurements": {"summary": "The barriers were compared with published measurements on 249 pairs, whatever face was measured and with a pair's two barriers related by its measured gap, and were 0.45 eV off for electrons and 0.53 for holes (root mean square), with the largest misses on wide gaps. Their differences between two substrates under one metal beat predicting none, though for electrons only narrowly without the gaps of over 5 eV, but those between two metals on one substrate didn't: they were 0.44 eV off against 0.38, though 70% of those measured at 0.2 eV or more had the right sign. The works were compared with those of 62 pairs, mostly from liquid drops on ceramics or glass and then raised by 28% (the median by which the solid metals' calculated surface energies exceed their liquids' measured surface tensions), and were 0.76 J/m² too high on average, most of all on nitrides, SiC and diamond, and their differences were worse than predicting none (1.04 against 0.54 J/m²). The dipole is unchecked. Where two metals' barriers were calculated to differ by 0.65 eV or more, the measured difference was typically a third of that, so a ranking of metals is the calculation's, and may not hold in real contacts. The 25 electron barriers that were calculated at 0.6 eV or less, with 1.5 eV or more for holes, were 0.5 eV too low on average. About a fifth of the library was added after this comparison: most of its magnets, ordered alloys and semimetals, every crystal of over 24 atoms, and those with Pr, Nd or a noble gas. Eleven electron barriers with those metals, seven of them Cr's, were then 0.77 eV off, or 0.43 without Cr on BN, which was 2.2 eV too low. Three more were stopped unfinished.", "properties": {"electron barrier": {"bar": "missed, with an error in a change of substrate of 0.63 eV, against a bar of 0.40 and 1.31 for predicting no change", "least_change_taken_as_resolved": "0.65 eV"}, "hole barrier": {"bar": "missed, with an error in a change of substrate of 0.80 eV, against a bar of 0.40 and 1.71 for predicting no change", "least_change_taken_as_resolved": "0.8 eV"}}, "failed": {"a barrier's change between two metals on one substrate": "an error of 0.44 eV, against a bar of 0.40 and 0.38 for predicting no change", "work of separation": "an error in a change of 1.04 J/m², against a bar of 0.45 and 0.54 for predicting no change"}}, "known_limit": "Against measurements of liquid metals on crystals with a gap, this method's works of separation did worse than predicting no change. They are those of ideal, clean faces, and can be many times the measured ones, above all on diamond, SiC and nitrides.", "warnings": ["Nothing tests how far the two crystals would react in time, or whether this interface could be grown. Other faces, endings or oxygen contents can give very different values."], "caution": "Some of these results are doubtful; see the notes after them.", "substrate": {"formula": "Si3N4", "space_group": "P6_3/m", "lattice_lengths_A": [7.597, 7.597, 2.903], "face": "(10-10)", "cells_in_the_ending": 1, "outer_planes_before_relaxing": "Si, N₃ at 0.6 Å, Si at 1.1 Å, Si at 1.5 Å", "on_the_relaxed_bare_face": "each element's outermost atom lies at a depth of 0.0 Å for N and 0.5 Å for Si", "hse06_gap_eV": 5.79, "r2scan_rvv10_gap_without_spin_orbit_coupling_eV": 4.97, "spin_orbit_coupling_included": false, "bare_ionisation_energy_eV": 8.12, "bare_electron_affinity_eV": 2.33}, "film": {"formula": "Ti2AlN", "space_group": "P6_3/mmc", "lattice_lengths_A": [2.975, 2.975, 13.605], "face": "(0001)", "cells_in_the_ending": 1, "outer_planes_before_relaxing": "Ti, N at 1.2 Å, Ti at 2.3 Å", "on_the_relaxed_bare_face": "each element's outermost atom lies at a depth of 0.0 Å for Ti, 1.2 Å for N and 4.6 Å for Al", "note": "The lattice lengths are the unstrained crystal's, and the bare levels the strained film's.", "bare_work_function_eV": 4.9}, "fit": "6 cells of Ti₂AlN(0001) on 2 of Si₃N₄(10-10), with [11-20] along [0001], in 44.1 Å² and 132 atoms; the film is strained by −1.7% and −2.4% in the plane and +1.3% along its normal", "values": {"electron_barrier_eV": 3.1, "hole_barrier_eV": 2.69, "work_of_separation_J_per_m2": 4.06, "shortest_distance_across_A": 2.05, "interface_dipole_eV": -0.53}, "standard_errors": {}, "definitions": {"electron_barrier_eV": "The substrate's conduction edge less the Fermi level.", "hole_barrier_eV": "The Fermi level less the substrate's valence edge.", "work_of_separation_J_per_m2": "The energy to part the interface into two relaxed slabs, with the film still strained.", "shortest_distance_across_A": "The shortest distance between an atom of the substrate and one of the film.", "interface_dipole_eV": "How far joining raises the film's levels against the substrate's, from where a common vacuum level puts them."}, "search": ["the learned potential PET-MAD, with D3's dispersion, relaxed 32 placings of 2 pairs of endings, and has a work of separation of 4.70 J/m² for this one", "Si₃N₄ ends, before relaxing and in one cell of its face, in Si, N₃ at 0.6 Å, Si at 1.1 Å, Si at 1.5 Å", "Ti₂AlN ends, before relaxing and in one cell of its face, in Ti, N at 1.2 Å, Ti at 2.3 Å"], "other_endings": [], "bonding": "shortest distance across 2.05 Å (Ti–N, the film's atom first); contacts within 1.17 times their covalent radii and 0.7 Å of both atoms' shortest: Ti–N 13.6 per nm² at 2.05–2.57 Å, Ti–Si 13.6 per nm² at 2.47–2.71 Å", "structure": {"cell_A": [[2.903, 0.0, 0.0], [0.0, 15.194, 0.0], [0.0, 0.0, 44.8]], "symbols": "Si N N N Si Si N N Si Si N N N Si Si N N N Si Si N N Si Si N N N Si Si N N N Si Si N N Si Si N N N Si Si N N N Si Si N N Si Si N N N Si Si N N N Si Si N N Si Si N N N Si Si N N N Si Si N N Si Si N N N Si Al Ti N Ti Al Ti N Ti Al Ti N Ti Al Ti N Ti Al Ti N Ti Al Ti N Ti Al Ti N Ti Al Ti N Ti Al Ti N Ti Al Ti N Ti Al Ti N Ti Al Ti N Ti", "substrate_atoms": 84, "positions_from_the_learned_potential_A": [[0.72, 7.37, 7.0], [2.18, 3.79, 6.82], [2.18, 6.57, 6.94], [0.73, 1.39, 7.12], [2.18, 2.33, 7.52], [2.18, 5.01, 7.89], [0.73, 5.27, 8.85], [2.18, 2.35, 9.28], [0.73, 2.41, 10.22], [0.72, 5.4, 10.58], [2.18, 6.23, 11.03], [0.73, 1.01, 11.24], [0.73, 3.8, 11.25], [2.18, 0.22, 11.73], [0.73, 3.58, 12.97], [2.18, 7.6, 13.45], [2.18, 2.78, 13.47], [0.73, 5.17, 13.67], [2.18, 6.0, 14.12], [2.18, 1.38, 14.49], [0.73, 1.41, 15.44], [2.18, 6.19, 15.84], [0.73, 6.22, 16.79], [0.73, 1.59, 17.16], [2.18, 2.43, 17.61], [0.73, 4.82, 17.81], [0.73, 0.0, 17.83], [2.18, 4.01, 18.31], [0.73, 7.38, 19.55], [2.15, 3.81, 20.03], [2.16, 6.58, 20.08], [0.77, 1.37, 20.25], [2.23, 2.21, 20.67], [2.1, 5.17, 21.08], [0.64, 5.19, 22.05], [2.3, 2.42, 22.39], [0.85, 2.38, 23.32], [0.53, 5.14, 23.77], [1.96, 5.96, 24.32], [1.03, 0.86, 24.16], [0.65, 3.6, 24.5], [2.5, 0.07, 24.66], [0.72, 14.96, 7.0], [2.18, 11.39, 6.82], [2.18, 14.16, 6.94], [0.73, 8.99, 7.12], [2.18, 9.93, 7.52], [2.18, 12.61, 7.89], [0.73, 12.87, 8.85], [2.18, 9.95, 9.28], [0.73, 10.01, 10.22], [0.72, 13.0, 10.58], [2.18, 13.83, 11.03], [0.73, 8.61, 11.24], [0.73, 11.4, 11.25], [2.18, 7.81, 11.73], [0.73, 11.18, 12.97], [2.18, 15.19, 13.45], [2.18, 10.37, 13.47], [0.73, 12.77, 13.67], [2.18, 13.6, 14.12], [2.18, 8.97, 14.49], [0.73, 9.0, 15.44], [2.18, 13.79, 15.84], [0.73, 13.82, 16.79], [0.73, 9.19, 17.16], [2.18, 10.03, 17.61], [0.73, 12.42, 17.81], [0.73, 7.6, 17.83], [2.18, 11.61, 18.31], [0.73, 14.98, 19.55], [2.2, 11.41, 20.03], [2.19, 14.18, 20.08], [0.68, 8.97, 20.24], [2.13, 9.81, 20.66], [2.25, 12.77, 21.08], [0.81, 12.79, 22.05], [2.06, 10.01, 22.39], [0.6, 9.97, 23.32], [0.92, 12.73, 23.77], [2.4, 13.55, 24.32], [0.42, 8.45, 24.16], [0.81, 11.19, 24.5], [1.86, 7.66, 24.66], [1.46, 12.75, 37.98], [0.0, 13.59, 35.74], [1.45, 14.44, 34.55], [1.45, 12.75, 33.37], [2.9, 13.6, 31.14], [1.44, 12.72, 28.89], [1.34, 14.44, 27.79], [2.75, 13.63, 26.6], [0.01, 10.22, 37.98], [1.45, 11.06, 35.74], [0.0, 11.91, 34.55], [0.0, 10.22, 33.37], [1.45, 11.06, 31.14], [0.08, 10.23, 28.9], [0.01, 11.88, 27.66], [1.48, 11.04, 26.43], [1.46, 7.68, 37.98], [0.0, 8.53, 35.74], [1.45, 9.37, 34.55], [1.45, 7.69, 33.37], [2.9, 8.53, 31.14], [1.54, 7.69, 28.95], [1.58, 9.38, 27.78], [0.22, 8.53, 26.59], [0.01, 5.15, 37.98], [1.45, 6.0, 35.74], [0.0, 6.84, 34.55], [0.0, 5.15, 33.37], [1.45, 6.0, 31.14], [0.02, 5.12, 28.89], [0.11, 6.85, 27.78], [1.6, 6.03, 26.6], [1.46, 2.62, 37.98], [0.0, 3.46, 35.74], [1.45, 4.31, 34.55], [1.45, 2.62, 33.37], [2.9, 3.47, 31.14], [1.38, 2.64, 28.9], [1.44, 4.29, 27.66], [2.87, 3.44, 26.43], [0.01, 0.09, 37.98], [1.45, 0.93, 35.74], [0.0, 1.78, 34.55], [0.0, 0.09, 33.37], [1.45, 0.94, 31.14], [2.81, 0.09, 28.95], [2.77, 1.78, 27.78], [1.23, 0.93, 26.59]], "relaxed_positions_A": [[0.72, 7.37, 7.0], [2.18, 3.79, 6.82], [2.18, 6.57, 6.94], [0.73, 1.39, 7.12], [2.18, 2.33, 7.52], [2.18, 5.01, 7.89], [0.73, 5.27, 8.85], [2.18, 2.35, 9.28], [0.73, 2.41, 10.22], [0.72, 5.4, 10.58], [2.18, 6.23, 11.03], [0.73, 1.01, 11.24], [0.73, 3.8, 11.25], [2.18, 0.22, 11.73], [0.73, 3.58, 12.97], [2.18, 7.6, 13.45], [2.18, 2.78, 13.47], [0.73, 5.17, 13.67], [2.18, 6.0, 14.12], [2.18, 1.38, 14.49], [0.73, 1.41, 15.44], [2.18, 6.19, 15.84], [0.73, 6.22, 16.79], [0.73, 1.59, 17.16], [2.18, 2.43, 17.61], [0.73, 4.82, 17.81], [0.73, 0.0, 17.83], [2.18, 4.01, 18.31], [0.73, 7.38, 19.55], [2.14, 3.81, 20.02], [2.16, 6.58, 20.07], [0.77, 1.38, 20.23], [2.22, 2.22, 20.67], [2.09, 5.17, 21.09], [0.63, 5.18, 22.06], [2.3, 2.43, 22.38], [0.85, 2.38, 23.34], [0.5, 5.16, 23.8], [1.93, 5.98, 24.3], [1.03, 0.85, 24.13], [0.64, 3.6, 24.51], [2.5, 0.08, 24.72], [0.72, 14.96, 7.0], [2.18, 11.39, 6.82], [2.18, 14.16, 6.94], [0.73, 8.99, 7.12], [2.18, 9.93, 7.52], [2.18, 12.61, 7.89], [0.73, 12.87, 8.85], [2.18, 9.95, 9.28], [0.73, 10.01, 10.22], [0.72, 13.0, 10.58], [2.18, 13.83, 11.03], [0.73, 8.61, 11.24], [0.73, 11.4, 11.25], [2.18, 7.81, 11.73], [0.73, 11.18, 12.97], [2.18, 15.19, 13.45], [2.18, 10.37, 13.47], [0.73, 12.77, 13.67], [2.18, 13.6, 14.12], [2.18, 8.97, 14.49], [0.73, 9.0, 15.44], [2.18, 13.79, 15.84], [0.73, 13.82, 16.79], [0.73, 9.19, 17.16], [2.18, 10.03, 17.61], [0.73, 12.42, 17.81], [0.73, 7.6, 17.83], [2.18, 11.61, 18.31], [0.73, 14.98, 19.55], [2.21, 11.41, 20.02], [2.19, 14.17, 20.07], [0.68, 8.97, 20.23], [2.13, 9.81, 20.67], [2.26, 12.77, 21.09], [0.82, 12.78, 22.06], [2.06, 10.02, 22.38], [0.6, 9.98, 23.34], [0.95, 12.75, 23.8], [2.42, 13.58, 24.3], [0.42, 8.45, 24.13], [0.81, 11.2, 24.51], [1.86, 7.68, 24.72], [1.46, 12.77, 38.07], [0.0, 13.61, 35.83], [1.45, 14.45, 34.64], [1.45, 12.77, 33.46], [2.9, 13.61, 31.23], [1.42, 12.74, 28.96], [1.34, 14.44, 27.85], [2.75, 13.63, 26.64], [0.01, 10.23, 38.07], [1.46, 11.08, 35.83], [0.0, 11.92, 34.64], [0.0, 10.24, 33.46], [1.45, 11.08, 31.23], [0.06, 10.26, 28.94], [0.0, 11.9, 27.72], [1.47, 11.05, 26.45], [1.46, 7.7, 38.07], [0.0, 8.54, 35.83], [1.45, 9.39, 34.64], [1.45, 7.7, 33.46], [2.9, 8.55, 31.23], [1.54, 7.7, 29.01], [1.56, 9.41, 27.83], [0.18, 8.52, 26.68], [0.01, 5.17, 38.07], [1.46, 6.01, 35.83], [0.0, 6.86, 34.64], [0.0, 5.17, 33.46], [1.45, 6.02, 31.23], [0.03, 5.14, 28.96], [0.11, 6.85, 27.85], [1.6, 6.03, 26.64], [1.46, 2.64, 38.07], [0.0, 3.48, 35.83], [1.45, 4.33, 34.64], [1.45, 2.64, 33.46], [2.9, 3.48, 31.23], [1.39, 2.66, 28.94], [1.45, 4.3, 27.72], [2.89, 3.46, 26.45], [0.01, 0.1, 38.07], [1.46, 0.95, 35.83], [0.0, 1.79, 34.64], [0.0, 0.11, 33.46], [1.45, 0.95, 31.23], [2.82, 0.1, 29.01], [2.79, 1.81, 27.83], [1.27, 0.92, 26.68]], "largest_force_eV_per_A": 0.017}, "notes_on_the_results": {"warnings": ["Alone, the slab of Si₃N₄ has states deep in its gap, as a face that isn't fully reconstructed does. Its bare levels, the dipole and the work may therefore be far from a real surface's, and so may the line-up where the crystals hardly bond."]}, "run_times": ["structure search with the learned potential PET-MAD and D3 (132 atoms): 381 s on 16 vCPUs (AMD EPYC).", "r²SCAN+rVV10 potentials and edges of a bulk crystal in our DFT code (14 atoms): 7 s on 16 vCPUs (AMD EPYC).", "HSE06 band edges of a bulk crystal in our DFT code (14 atoms): 12 s on 16 vCPUs (AMD EPYC).", "r²SCAN+rVV10 relaxation of a slab in our DFT code, 3 runs (48 to 132 atoms): 54 to 411 s each on 16 vCPUs (AMD EPYC).", "r²SCAN+rVV10 single point of a slab in our DFT code, 3 runs (48 to 132 atoms): 17 to 160 s each on 16 vCPUs (AMD EPYC)."]}